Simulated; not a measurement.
{"series": "Grain boundaries in RuAl (CsCl type): the misorientation of the (113) twin, on other planes through [1-10]", "what_changes": "the plane's inclination to (113)", "about": "These values are gathered from the members' own records, and the series may have further members that aren't given here. A pair of members is compared in the methods that have both. The methods disagree on it if two put it in opposite orders, each by more than any stated margin, and it's otherwise too close to tell if one is within that margin. Signs are counted likewise. A percentage is null where the mean size is within the margin. Agreement between methods doesn't show that they're right.", "quantities": [{"quantity": "the boundary's energy, in J/m²", "methods_and_checks": ["DFT at 0 K in the DFT code, on the lowest form that a search with potentials found, but for any that was set aside. r²SCAN relaxed it, and PBEsol and RPBE are single points, scaled to their own bulk volumes. The boundary has the crystal's own composition. The parted faces keep the boundary's repeat, with no larger reconstruction, and may keep part of the boundary. A larger repeat or a further search may find a weaker cut. Our energies of conducting compounds' boundaries have no lab check, as we found no usable measurement."], "members": [{"member": "0°, Σ11 (113)[1-10] symmetric tilt boundary", "r²SCAN": 1.764, "PBEsol": 1.706, "RPBE": 1.539}, {"member": "54.7°, Σ11 (441)/(-2-25)[1-10] asymmetric tilt boundary", "r²SCAN": 1.722, "PBEsol": 1.751, "RPBE": 1.559}, {"member": "90.0°, Σ11 (332)[1-10] symmetric tilt boundary", "r²SCAN": 1.293, "PBEsol": 1.27, "RPBE": 1.144}], "agreement": {"margin": 0.02, "all methods": {"on_each_member's_sign": {"agree": 3, "disagree": 0}, "on_each_pair's_order": {"agree": 2, "disagree": 1}}, "PBEsol against r²SCAN": {"on_each_member's_sign": {"agree": 3, "disagree": 0}, "on_each_pair's_order": {"agree": 2, "disagree": 1}, "mean_difference": -0.0173, "mean_absolute_difference_as_percent_of_the_mean_size": 2.3, "mean_absolute_difference_in_changes_between_members_as_percent_of_their_mean_size": 18.5}, "RPBE against r²SCAN": {"on_each_member's_sign": {"agree": 3, "disagree": 0}, "on_each_pair's_order": {"agree": 2, "disagree": 0, "too_close_to_tell": 1}, "mean_difference": -0.179, "mean_absolute_difference_as_percent_of_the_mean_size": 11.2, "mean_absolute_difference_in_changes_between_members_as_percent_of_their_mean_size": 16.1}}}, {"quantity": "the work of separation, in J/m²", "methods_and_checks": ["DFT at 0 K in the DFT code, on the lowest form that a search with potentials found, but for any that was set aside. r²SCAN relaxed it, and PBEsol and RPBE are single points, scaled to their own bulk volumes. The boundary has the crystal's own composition. The parted faces keep the boundary's repeat, with no larger reconstruction, and may keep part of the boundary. A larger repeat or a further search may find a weaker cut. Our energies of conducting compounds' boundaries have no lab check, as we found no usable measurement."], "members": [{"member": "0°, Σ11 (113)[1-10] symmetric tilt boundary", "r²SCAN": 3.6, "PBEsol": 3.87, "RPBE": 3.16}, {"member": "54.7°, Σ11 (441)/(-2-25)[1-10] asymmetric tilt boundary", "r²SCAN": 3.74, "PBEsol": 3.97, "RPBE": 3.14}, {"member": "90.0°, Σ11 (332)[1-10] symmetric tilt boundary", "r²SCAN": 4.39, "PBEsol": 4.7, "RPBE": 3.75}], "agreement": {"margin": 0.04, "all methods": {"on_each_member's_sign": {"agree": 3, "disagree": 0}, "on_each_pair's_order": {"agree": 2, "disagree": 0, "too_close_to_tell": 1}}, "PBEsol against r²SCAN": {"on_each_member's_sign": {"agree": 3, "disagree": 0}, "on_each_pair's_order": {"agree": 3, "disagree": 0}, "mean_difference": 0.27, "mean_absolute_difference_as_percent_of_the_mean_size": 6.9, "mean_absolute_difference_in_changes_between_members_as_percent_of_their_mean_size": 10.1}, "RPBE against r²SCAN": {"on_each_member's_sign": {"agree": 3, "disagree": 0}, "on_each_pair's_order": {"agree": 2, "disagree": 0, "too_close_to_tell": 1}, "mean_difference": -0.56, "mean_absolute_difference_as_percent_of_the_mean_size": 14.3, "mean_absolute_difference_in_changes_between_members_as_percent_of_their_mean_size": 25.3}}}, {"quantity": "the excess volume, in Å³/Å²", "methods_and_checks": ["DFT at 0 K in the DFT code, on the lowest form that a search with potentials found, but for any that was set aside. r²SCAN relaxed it, and PBEsol and RPBE are single points, scaled to their own bulk volumes. The boundary has the crystal's own composition. The parted faces keep the boundary's repeat, with no larger reconstruction, and may keep part of the boundary. A larger repeat or a further search may find a weaker cut. Our energies of conducting compounds' boundaries have no lab check, as we found no usable measurement."], "members": [{"member": "0°, Σ11 (113)[1-10] symmetric tilt boundary", "r²SCAN": 0.31}, {"member": "54.7°, Σ11 (441)/(-2-25)[1-10] asymmetric tilt boundary", "r²SCAN": 0.26}, {"member": "90.0°, Σ11 (332)[1-10] symmetric tilt boundary", "r²SCAN": 0.24}]}]}